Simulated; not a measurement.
{"material": "Fm-3m ZrC(100) on Cmce BaB₂Se₆(001)", "family": "metals on semiconductors and insulators", "design": {"substrate": "BaB2Se6", "film": "ZrC", "fit": 1}, "method": "One abrupt interface between two stoichiometric slabs in vacuum, at 0 K, with the film strained to the substrate. Indices are on the axes of each space group's standard setting. Each crystal was relaxed beforehand in r²SCAN+rVV10 in VASP. The learned potential PET-MAD ranked its faces and endings, and with D3 chose the arrangement, and but for magnetic metals and some other magnets set the film's thinning and inner displacements and each slab's far face, which DFT holds as they are. r²SCAN+rVV10 in our DFT code (PAW, 480 eV, dipole correction) relaxed up to 6 Å on each side of the interface, and the same atoms of each slab alone, for up to three pairs of endings. The values are those of the pair with the highest work of separation less the cost of its two cuts, which is the potential's less what the bare slabs gain in DFT. Band edges are those of the unstrained bulk crystals in HSE06, plus any spin–orbit shift from r²SCAN in VASP, lined up by the atoms' potentials in each slab's middle, and followed to the interface along any field there.", "check_against_measurements": {"summary": "The barriers were compared with published measurements on 249 pairs, whatever face was measured and with a pair's two barriers related by its measured gap, and were 0.45 eV off for electrons and 0.53 for holes (root mean square), with the largest misses on wide gaps. Their differences between two substrates under one metal beat predicting none, though for electrons only narrowly without the gaps of over 5 eV, but those between two metals on one substrate didn't: they were 0.44 eV off against 0.38, though 70% of those measured at 0.2 eV or more had the right sign. The works were compared with those of 62 pairs, mostly from liquid drops on ceramics or glass and then raised by 28% (the median by which the solid metals' calculated surface energies exceed their liquids' measured surface tensions), and were 0.76 J/m² too high on average, most of all on nitrides, SiC and diamond, and their differences were worse than predicting none (1.04 against 0.54 J/m²). The dipole is unchecked. Where two metals' barriers were calculated to differ by 0.65 eV or more, the measured difference was typically a third of that, so a ranking of metals is the calculation's, and may not hold in real contacts. The 25 electron barriers that were calculated at 0.6 eV or less, with 1.5 eV or more for holes, were 0.5 eV too low on average. About a fifth of the library was added after this comparison: most of its magnets, ordered alloys and semimetals, every crystal of over 24 atoms, and those with Pr, Nd or a noble gas. Eleven electron barriers with those metals, seven of them Cr's, were then 0.77 eV off, or 0.43 without Cr on BN, which was 2.2 eV too low. Three more were stopped unfinished.", "properties": {"electron barrier": {"bar": "missed, with an error in a change of substrate of 0.63 eV, against a bar of 0.40 and 1.31 for predicting no change", "least_change_taken_as_resolved": "0.65 eV"}, "hole barrier": {"bar": "missed, with an error in a change of substrate of 0.80 eV, against a bar of 0.40 and 1.71 for predicting no change", "least_change_taken_as_resolved": "0.8 eV"}}, "failed": {"a barrier's change between two metals on one substrate": "an error of 0.44 eV, against a bar of 0.40 and 0.38 for predicting no change", "work of separation": "an error in a change of 1.04 J/m², against a bar of 0.45 and 0.54 for predicting no change"}}, "warnings": ["Nothing tests how far the two crystals would react in time, or whether this interface could be grown. Other faces, endings or oxygen contents can give very different values."], "caution": "Some of these results are doubtful; see the notes after them.", "substrate": {"formula": "BaB2Se6", "space_group": "Cmce", "lattice_lengths_A": [11.283, 7.697, 10.299], "face": "(001)", "cells_in_the_ending": 1, "outer_planes_before_relaxing": "Se, Se₂ at 0.5 Å, BaB₂ at 1.4 Å, Se₂ at 2.4 Å", "on_the_relaxed_bare_face": "each element's outermost atom lies at a depth of 0.0 Å for Se, 1.4 Å for B and 1.7 Å for Ba", "hse06_gap_eV": 2.59, "r2scan_rvv10_gap_without_spin_orbit_coupling_eV": 1.95, "spin_orbit_coupling_included": true, "bare_ionisation_energy_eV": 6.03, "bare_electron_affinity_eV": 3.44}, "film": {"formula": "ZrC", "space_group": "Fm-3m", "lattice_lengths_A": [4.705, 4.705, 4.705], "face": "(100)", "cells_in_the_ending": 1, "outer_planes_before_relaxing": "ZrC, ZrC at 2.4 Å", "on_the_relaxed_bare_face": "each element's outermost atom lies at a depth of 0.0 Å for C and 0.1 Å for Zr", "note": "The lattice lengths are the unstrained crystal's, and the bare levels the strained film's.", "bare_work_function_eV": 4.06}, "fit": "12 cells of ZrC(100) on 3 of BaB₂Se₆(001), with [011] along [1-10], in 130.3 Å² and 228 atoms; the film is strained by +3.0% and −4.8% in the plane and +0.4% along its normal", "values": {"electron_barrier_eV": 0.76, "hole_barrier_eV": 1.83, "work_of_separation_J_per_m2": 0.53, "shortest_distance_across_A": 2.81, "interface_dipole_eV": -0.14}, "standard_errors": {}, "definitions": {"electron_barrier_eV": "The substrate's conduction edge less the Fermi level.", "hole_barrier_eV": "The Fermi level less the substrate's valence edge.", "work_of_separation_J_per_m2": "The energy to part the interface into two relaxed slabs, with the film still strained.", "shortest_distance_across_A": "The shortest distance between an atom of the substrate and one of the film.", "interface_dipole_eV": "How far joining raises the film's levels against the substrate's, from where a common vacuum level puts them."}, "search": ["the learned potential PET-MAD, with D3's dispersion, relaxed 32 placings, and has a work of separation of 0.65 J/m² for this one", "BaB₂Se₆ ends, before relaxing and in one cell of its face, in Se, Se₂ at 0.5 Å, BaB₂ at 1.4 Å, Se₂ at 2.4 Å", "ZrC ends, before relaxing and in one cell of its face, in ZrC, ZrC at 2.4 Å"], "other_endings": [], "bonding": "shortest distance across 2.81 Å (Zr–Se, the film's atom first); contacts within 1.17 times their covalent radii and 0.7 Å of both atoms' shortest: Zr–Se 7.7 per nm² at 2.81–3.40 Å, Zr–Ba 0.8 per nm² at 4.48 Å", "structure": {"cell_A": [[6.829, 0.0, 0.0], [0.646, 19.076, 0.0], [0.0, 0.0, 44.8]], "symbols": "Se Se Se Ba B B Se Se Se Se Se Se Ba B B Se Se Se Se Se Se Ba B B Se Se Se Se Se Se Ba B B Se Se Se Se Se Se Ba B B Se Se Se Se Se Se Ba B B Se Se Se Se Se Se Ba B B Se Se Se Se Se Se Ba B B Se Se Se Se Se Se Ba B B Se Se Se Se Se Se Ba B B Se Se Se Se Se Se Ba B B Se Se Se Se Se Se Ba B B Se Se Se Zr C Zr C Zr C Zr C Zr C Zr C Zr C Zr C Zr C Zr C Zr C Zr C Zr C Zr C Zr C Zr C Zr C Zr C Zr C Zr C Zr C Zr C Zr C Zr C Zr C Zr C Zr C Zr C Zr C Zr C Zr C Zr C Zr C Zr C Zr C Zr C Zr C Zr C Zr C Zr C Zr C Zr C Zr C Zr C Zr C Zr C Zr C Zr C Zr C Zr C Zr C Zr C Zr C Zr C Zr C Zr C Zr C Zr C Zr C Zr C", "substrate_atoms": 108, "positions_from_the_learned_potential_A": [[4.14, 3.94, 7.28], [3.72, 0.76, 7.64], [0.42, 3.17, 7.64], [6.81, 0.02, 9.01], [5.67, 3.95, 8.64], [3.57, 2.52, 8.65], [5.94, 5.74, 9.57], [1.8, 2.91, 9.57], [4.98, 2.71, 10.17], [2.93, 5.71, 12.4], [1.15, 2.51, 12.87], [6.57, 6.2, 12.87], [4.66, 3.18, 13.84], [1.43, 5.64, 13.84], [1.06, 0.72, 13.84], [1.34, 3.85, 14.82], [2.75, 0.15, 14.82], [6.39, 0.64, 15.28], [4.22, 3.82, 17.55], [3.51, 0.67, 18.02], [0.58, 3.33, 18.02], [0.0, 0.0, 18.99], [5.72, 3.9, 18.99], [3.6, 2.46, 18.99], [5.81, 5.69, 19.97], [1.91, 3.02, 19.97], [5.1, 2.54, 20.43], [2.59, 5.93, 22.6], [1.39, 2.62, 23.1], [6.15, 5.99, 23.22], [4.6, 3.12, 23.75], [1.14, 5.68, 24.07], [1.26, 0.82, 24.03], [1.5, 3.96, 25.12], [2.88, 0.1, 25.09], [6.57, 0.87, 25.41], [6.63, 10.3, 7.28], [6.21, 7.12, 7.64], [2.92, 9.53, 7.64], [2.47, 6.38, 9.01], [1.33, 10.31, 8.64], [6.06, 8.87, 8.65], [1.6, 12.1, 9.57], [4.29, 9.27, 9.57], [0.64, 9.07, 10.17], [5.42, 12.07, 12.4], [3.64, 8.86, 12.87], [2.23, 12.56, 12.87], [7.15, 9.54, 13.84], [3.92, 11.99, 13.84], [3.55, 7.08, 13.84], [3.84, 10.21, 14.82], [5.24, 6.51, 14.82], [2.05, 7.0, 15.28], [6.71, 10.18, 17.55], [6.0, 7.03, 18.02], [3.08, 9.69, 18.02], [2.49, 6.36, 18.99], [1.38, 10.26, 18.99], [6.09, 8.82, 18.99], [1.47, 12.04, 19.97], [4.4, 9.38, 19.97], [0.76, 8.89, 20.43], [5.23, 12.23, 22.75], [3.76, 8.94, 23.34], [2.04, 12.53, 23.28], [7.09, 9.63, 23.67], [3.76, 12.07, 24.22], [3.3, 7.12, 24.16], [3.59, 10.33, 25.34], [4.76, 6.16, 25.22], [1.61, 7.21, 25.33], [2.29, 16.66, 7.28], [1.87, 13.47, 7.64], [5.41, 15.89, 7.64], [4.96, 12.74, 9.01], [3.83, 16.67, 8.64], [1.72, 15.23, 8.65], [4.09, 18.46, 9.57], [6.78, 15.63, 9.57], [3.13, 15.42, 10.17], [1.09, 18.43, 12.4], [6.13, 15.22, 12.87], [4.72, 18.92, 12.87], [2.81, 15.9, 13.84], [6.42, 18.35, 13.84], [6.04, 13.44, 13.84], [6.33, 16.57, 14.82], [0.91, 12.87, 14.82], [4.54, 13.36, 15.28], [2.38, 16.54, 17.55], [1.67, 13.39, 18.02], [5.57, 16.05, 18.02], [4.98, 12.72, 18.99], [3.87, 16.62, 18.99], [1.76, 15.17, 18.99], [3.96, 18.4, 19.97], [6.89, 15.74, 19.97], [3.25, 15.25, 20.43], [1.19, 18.49, 22.68], [6.46, 15.28, 23.36], [4.92, 18.79, 23.19], [3.01, 16.02, 23.77], [6.62, 18.37, 24.23], [6.01, 13.49, 24.22], [6.58, 16.67, 25.41], [0.67, 12.54, 25.28], [4.38, 13.61, 25.42], [4.38, 3.74, 37.44], [6.03, 2.14, 37.52], [6.03, 2.15, 35.14], [4.37, 3.73, 35.18], [4.38, 3.74, 32.81], [6.03, 2.15, 32.81], [6.03, 2.15, 30.47], [4.37, 3.74, 30.44], [4.38, 3.74, 28.2], [6.0, 2.18, 28.16], [4.27, 0.56, 37.44], [6.57, 18.04, 37.52], [6.57, 18.05, 35.14], [4.27, 0.56, 35.18], [4.27, 0.56, 32.81], [6.57, 18.04, 32.81], [6.56, 18.04, 30.46], [4.26, 0.55, 30.42], [4.23, 0.57, 28.15], [6.53, 18.04, 28.13], [4.81, 16.45, 37.44], [6.46, 14.86, 37.52], [6.46, 14.87, 35.14], [4.81, 16.45, 35.18], [4.81, 16.45, 32.81], [6.46, 14.86, 32.81], [6.46, 14.86, 30.47], [4.8, 16.45, 30.43], [4.8, 16.45, 28.15], [6.45, 14.85, 28.17], [4.7, 13.27, 37.44], [6.35, 11.68, 37.52], [6.36, 11.69, 35.14], [4.7, 13.27, 35.18], [4.7, 13.27, 32.81], [6.36, 11.69, 32.81], [6.36, 11.69, 30.47], [4.7, 13.27, 30.46], [4.71, 13.27, 28.16], [6.35, 11.68, 28.14], [4.59, 10.09, 37.44], [6.25, 8.5, 37.52], [6.25, 8.51, 35.14], [4.59, 10.09, 35.18], [4.59, 10.1, 32.81], [6.25, 8.51, 32.81], [6.26, 8.51, 30.47], [4.6, 10.1, 30.44], [4.61, 10.09, 28.13], [6.27, 8.51, 28.11], [4.48, 6.92, 37.44], [6.14, 5.32, 37.52], [6.14, 5.33, 35.14], [4.48, 6.91, 35.18], [4.49, 6.92, 32.81], [6.14, 5.33, 32.81], [6.15, 5.34, 30.48], [4.5, 6.92, 30.44], [4.52, 6.92, 28.16], [6.17, 5.33, 28.17], [0.96, 3.74, 37.44], [2.62, 2.14, 37.52], [2.62, 2.15, 35.14], [0.96, 3.73, 35.18], [0.96, 3.74, 32.81], [2.62, 2.15, 32.81], [2.6, 2.15, 30.47], [0.96, 3.74, 30.44], [0.95, 3.74, 28.14], [2.6, 2.14, 28.14], [0.85, 0.56, 37.44], [3.15, 18.04, 37.52], [3.16, 18.05, 35.14], [0.85, 0.56, 35.18], [0.86, 0.56, 32.81], [3.16, 18.04, 32.81], [3.14, 18.04, 30.47], [0.84, 0.55, 30.44], [0.83, 0.56, 28.13], [3.12, 18.04, 28.13], [1.39, 16.45, 37.44], [3.05, 14.86, 37.52], [3.05, 14.87, 35.14], [1.39, 16.45, 35.18], [1.4, 16.45, 32.81], [3.05, 14.86, 32.81], [3.04, 14.86, 30.47], [1.38, 16.46, 30.44], [1.38, 16.45, 28.15], [3.01, 14.88, 28.12], [1.28, 13.27, 37.44], [2.94, 11.68, 37.52], [2.94, 11.69, 35.14], [1.28, 13.27, 35.18], [1.29, 13.27, 32.81], [2.94, 11.69, 32.81], [2.95, 11.69, 30.47], [1.29, 13.27, 30.44], [1.29, 13.28, 28.14], [2.94, 11.68, 28.14], [1.18, 10.09, 37.44], [2.83, 8.5, 37.52], [2.83, 8.51, 35.14], [1.18, 10.09, 35.18], [1.18, 10.1, 32.81], [2.83, 8.51, 32.81], [2.85, 8.51, 30.47], [1.18, 10.1, 30.43], [1.2, 10.1, 28.18], [2.86, 8.51, 28.17], [1.07, 6.92, 37.44], [2.72, 5.32, 37.52], [2.73, 5.33, 35.14], [1.07, 6.91, 35.18], [1.07, 6.92, 32.81], [2.73, 5.33, 32.81], [2.72, 5.33, 30.48], [1.08, 6.92, 30.45], [1.1, 6.92, 28.14], [2.74, 5.32, 28.15]], "relaxed_positions_A": [[4.14, 3.94, 7.28], [3.72, 0.76, 7.64], [0.42, 3.17, 7.64], [6.81, 0.02, 9.01], [5.67, 3.95, 8.64], [3.57, 2.52, 8.65], [5.94, 5.74, 9.57], [1.8, 2.91, 9.57], [4.98, 2.71, 10.17], [2.93, 5.71, 12.4], [1.15, 2.51, 12.87], [6.57, 6.2, 12.87], [4.66, 3.18, 13.84], [1.43, 5.64, 13.84], [1.06, 0.72, 13.84], [1.34, 3.85, 14.82], [2.75, 0.15, 14.82], [6.39, 0.64, 15.28], [4.22, 3.82, 17.55], [3.51, 0.67, 18.02], [0.58, 3.33, 18.02], [0.0, 0.0, 18.99], [5.72, 3.9, 18.99], [3.6, 2.46, 18.99], [5.81, 5.69, 19.97], [1.91, 3.02, 19.97], [5.1, 2.54, 20.43], [2.63, 5.89, 22.57], [1.37, 2.6, 23.09], [6.2, 6.0, 23.2], [4.59, 3.12, 23.79], [1.17, 5.67, 24.04], [1.25, 0.81, 24.01], [1.54, 3.95, 25.11], [2.88, 0.1, 25.09], [6.57, 0.87, 25.4], [6.63, 10.3, 7.28], [6.21, 7.12, 7.64], [2.92, 9.53, 7.64], [2.47, 6.38, 9.01], [1.33, 10.31, 8.64], [6.06, 8.87, 8.65], [1.6, 12.1, 9.57], [4.29, 9.27, 9.57], [0.64, 9.07, 10.17], [5.42, 12.07, 12.4], [3.64, 8.86, 12.87], [2.23, 12.56, 12.87], [7.15, 9.54, 13.84], [3.92, 11.99, 13.84], [3.55, 7.08, 13.84], [3.84, 10.21, 14.82], [5.24, 6.51, 14.82], [2.05, 7.0, 15.28], [6.71, 10.18, 17.55], [6.0, 7.03, 18.02], [3.08, 9.69, 18.02], [2.49, 6.36, 18.99], [1.38, 10.26, 18.99], [6.09, 8.82, 18.99], [1.47, 12.04, 19.97], [4.4, 9.38, 19.97], [0.76, 8.89, 20.43], [5.23, 12.19, 22.72], [3.76, 8.92, 23.3], [2.03, 12.53, 23.24], [7.07, 9.63, 23.73], [3.75, 12.04, 24.18], [3.33, 7.11, 24.12], [3.56, 10.31, 25.32], [4.78, 6.15, 25.19], [1.64, 7.21, 25.3], [2.29, 16.66, 7.28], [1.87, 13.47, 7.64], [5.41, 15.89, 7.64], [4.96, 12.74, 9.01], [3.83, 16.67, 8.64], [1.72, 15.23, 8.65], [4.09, 18.46, 9.57], [6.78, 15.63, 9.57], [3.13, 15.42, 10.17], [1.09, 18.43, 12.4], [6.13, 15.22, 12.87], [4.72, 18.92, 12.87], [2.81, 15.9, 13.84], [6.42, 18.35, 13.84], [6.04, 13.44, 13.84], [6.33, 16.57, 14.82], [0.91, 12.87, 14.82], [4.54, 13.36, 15.28], [2.38, 16.54, 17.55], [1.67, 13.39, 18.02], [5.57, 16.05, 18.02], [4.98, 12.72, 18.99], [3.87, 16.62, 18.99], [1.76, 15.17, 18.99], [3.96, 18.4, 19.97], [6.89, 15.74, 19.97], [3.25, 15.25, 20.43], [1.2, 18.46, 22.68], [6.44, 15.28, 23.33], [4.93, 18.79, 23.18], [2.98, 16.0, 23.85], [6.62, 18.36, 24.24], [6.0, 13.49, 24.18], [6.55, 16.66, 25.43], [0.67, 12.56, 25.24], [4.37, 13.57, 25.39], [4.38, 3.75, 37.47], [6.03, 2.16, 37.54], [6.03, 2.16, 35.16], [4.37, 3.75, 35.2], [4.38, 3.75, 32.84], [6.03, 2.16, 32.84], [6.03, 2.15, 30.49], [4.37, 3.75, 30.47], [4.38, 3.76, 28.22], [6.0, 2.19, 28.17], [4.27, 0.57, 37.47], [6.57, 18.05, 37.54], [6.57, 18.06, 35.16], [4.27, 0.57, 35.2], [4.27, 0.57, 32.84], [6.57, 18.05, 32.84], [6.56, 18.05, 30.48], [4.26, 0.56, 30.44], [4.23, 0.58, 28.17], [6.53, 18.04, 28.11], [4.81, 16.46, 37.47], [6.46, 14.87, 37.54], [6.46, 14.88, 35.16], [4.8, 16.46, 35.2], [4.81, 16.46, 32.84], [6.46, 14.87, 32.84], [6.46, 14.87, 30.48], [4.8, 16.46, 30.45], [4.8, 16.46, 28.18], [6.45, 14.86, 28.16], [4.7, 13.28, 37.47], [6.35, 11.69, 37.54], [6.36, 11.7, 35.16], [4.7, 13.28, 35.2], [4.7, 13.29, 32.84], [6.36, 11.7, 32.84], [6.36, 11.7, 30.49], [4.7, 13.28, 30.47], [4.72, 13.28, 28.16], [6.37, 11.69, 28.13], [4.59, 10.1, 37.47], [6.25, 8.51, 37.54], [6.25, 8.52, 35.16], [4.59, 10.1, 35.2], [4.59, 10.11, 32.84], [6.25, 8.52, 32.84], [6.26, 8.52, 30.48], [4.61, 10.11, 30.46], [4.62, 10.1, 28.16], [6.28, 8.53, 28.12], [4.48, 6.93, 37.47], [6.14, 5.33, 37.54], [6.14, 5.34, 35.16], [4.48, 6.92, 35.2], [4.49, 6.93, 32.84], [6.14, 5.34, 32.84], [6.15, 5.34, 30.49], [4.5, 6.93, 30.46], [4.52, 6.93, 28.17], [6.16, 5.33, 28.16], [0.96, 3.75, 37.47], [2.62, 2.16, 37.54], [2.62, 2.16, 35.16], [0.96, 3.75, 35.2], [0.96, 3.75, 32.84], [2.62, 2.16, 32.84], [2.6, 2.15, 30.49], [0.97, 3.75, 30.46], [0.95, 3.75, 28.17], [2.6, 2.16, 28.14], [0.85, 0.57, 37.47], [3.15, 18.05, 37.54], [3.16, 18.06, 35.16], [0.85, 0.57, 35.2], [0.86, 0.57, 32.84], [3.16, 18.05, 32.84], [3.14, 18.05, 30.48], [0.84, 0.56, 30.45], [0.83, 0.57, 28.14], [3.13, 18.05, 28.13], [1.39, 16.46, 37.47], [3.05, 14.87, 37.54], [3.05, 14.88, 35.16], [1.39, 16.46, 35.2], [1.39, 16.46, 32.84], [3.05, 14.87, 32.84], [3.05, 14.87, 30.48], [1.39, 16.47, 30.45], [1.39, 16.46, 28.17], [3.03, 14.89, 28.13], [1.28, 13.28, 37.47], [2.94, 11.69, 37.54], [2.94, 11.7, 35.16], [1.28, 13.28, 35.2], [1.29, 13.29, 32.84], [2.94, 11.7, 32.84], [2.95, 11.7, 30.48], [1.29, 13.28, 30.45], [1.29, 13.29, 28.16], [2.94, 11.68, 28.12], [1.18, 10.1, 37.47], [2.83, 8.51, 37.54], [2.83, 8.52, 35.16], [1.17, 10.1, 35.2], [1.18, 10.11, 32.84], [2.83, 8.52, 32.84], [2.84, 8.51, 30.48], [1.19, 10.11, 30.45], [1.2, 10.11, 28.2], [2.86, 8.52, 28.17], [1.07, 6.93, 37.47], [2.72, 5.33, 37.54], [2.73, 5.34, 35.16], [1.07, 6.92, 35.2], [1.07, 6.93, 32.84], [2.73, 5.34, 32.84], [2.72, 5.34, 30.49], [1.08, 6.93, 30.47], [1.11, 6.93, 28.15], [2.74, 5.33, 28.14]], "largest_force_eV_per_A": 0.014}, "notes_on_the_results": {"known_limit": "Against measurements of liquid metals on crystals with a gap, this method's works of separation did worse than predicting no change. They are those of ideal, clean faces, and can be many times the measured ones, above all on diamond, SiC and nitrides. "}, "run_times": ["structure search with the learned potential PET-MAD and D3 (228 atoms): 346 s on 16 vCPUs (AMD EPYC).", "r²SCAN+rVV10 potentials and edges of a bulk crystal in our DFT code (18 atoms): 7 s on 16 vCPUs (AMD EPYC).", "HSE06 band edges of a bulk crystal in our DFT code (18 atoms): 23 s on 16 vCPUs (Intel Xeon).", "r²SCAN+rVV10 relaxation of a slab in our DFT code, 3 runs (108 to 228 atoms): 190 to 2,468 s each on 16 vCPUs (AMD EPYC, Intel Xeon).", "r²SCAN+rVV10 single point of a slab in our DFT code (228 atoms): 432 s on 60 vCPUs (Intel Xeon).", "r²SCAN+rVV10 single point of a slab in our DFT code, 2 runs (108 to 120 atoms): 134 to 170 s each on 16 vCPUs (AMD EPYC, Intel Xeon)."]}